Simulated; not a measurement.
{"material": "amorphous Si₅₁Al₄₉ oxynitride with 34% N", "family": "silicate, aluminate and oxynitride glasses", "design": {"Al": 49, "Mg": 0, "Sr": 0, "La": 0, "Y": 0, "Sc": 0, "Ta": 0, "Ti": 0, "nitrogen": 34}, "nominal_atomic_percent": {"Si": 20.4, "Al": 19.6, "O": 39.6, "N": 20.4}, "method": "One small cell of this glass, which a learned potential quenched from the melt. r²SCAN in the DFT code relaxed the atoms without spin, in a cell whose volume the potential had set, and HSE06 was run on the result. A gap lies between a cell's highest filled and lowest empty levels at Γ, so tail and defect states count. The formation energy is from the elements' crystals and O₂ and N₂ molecules, with no correction. The quench is many orders of magnitude faster than any real melt's, and the glass has no hydrogen or pores, so a deposited film may be denser or lighter. This composition may crystallise, unmix or lose nitrogen when it is really melted.", "check_against_measurements": "None of these values has been checked against measurements.", "atoms_in_the_cell": {"Al": 16, "N": 16, "O": 32, "Si": 16}, "shows_crystalline_order": false, "formation_energy_ev_per_atom": -2.289, "r2scan_gap_ev": 3.956, "hse06_gap_ev": 4.89, "relaxation": {"converged": true, "steps": 6, "energy_change_ev": -0.097, "largest_force_left_ev_per_angstrom": 0.041}, "structure_from_the_learned_potential": {"cubic_cell_side_angstrom": 9.853, "positions_angstrom": {"Al": [[4.55, 1.092, 2.473], [0.986, 4.475, 5.137], [6.208, 5.561, 8.098], [1.528, 8.05, 3.096], [6.679, 0.435, 5.672], [8.966, 9.227, 3.606], [8.113, 2.862, 6.834], [1.708, 8.708, 5.681], [1.398, 6.405, 7.625], [5.56, 3.399, 6.907], [7.288, 0.444, 1.161], [2.628, 9.373, 8.041], [6.257, 5.965, 4.849], [5.923, 9.524, 8.702], [6.756, 3.299, 2.689], [8.886, 0.072, 8.196]], "N": [[1.423, 3.919, 3.21], [7.14, 9.406, 7.304], [1.299, 3.252, 6.481], [8.097, 0.654, 4.532], [8.893, 0.455, 0.177], [7.754, 6.998, 5.541], [0.714, 1.568, 4.356], [1.873, 0.396, 6.598], [0.293, 8.063, 4.539], [2.73, 5.454, 4.697], [5.335, 5.349, 6.411], [1.378, 1.798, 1.535], [5.975, 3.765, 1.08], [1.859, 0.143, 9.608], [8.585, 2.953, 2.791], [1.605, 6.526, 2.154]], "O": [[8.88, 3.313, 5.344], [2.76, 5.164, 7.423], [5.071, 5.752, 9.416], [0.512, 9.282, 2.286], [4.477, 9.222, 2.499], [5.185, 9.711, 4.982], [9.4, 8.326, 7.503], [6.38, 4.486, 3.908], [5.168, 7.163, 4.178], [9.436, 5.448, 3.904], [1.036, 6.277, 9.265], [8.928, 7.207, 0.932], [2.271, 7.813, 7.123], [9.303, 1.528, 7.195], [0.377, 5.883, 6.216], [6.548, 2.097, 6.302], [7.193, 4.057, 7.728], [6.331, 1.253, 9.607], [4.847, 3.085, 8.489], [2.836, 8.495, 4.269], [3.829, 3.349, 6.283], [6.619, 8.712, 0.299], [9.634, 4.812, 1.192], [4.296, 9.463, 8.345], [3.357, 1.917, 3.419], [7.3, 6.853, 8.223], [7.673, 8.807, 2.438], [2.354, 2.857, 8.945], [6.273, 1.502, 2.362], [4.043, 1.79, 0.787], [3.938, 5.22, 2.051], [6.435, 6.417, 1.683]], "Si": [[2.597, 3.458, 7.474], [7.859, 7.821, 7.084], [0.911, 1.646, 6.146], [5.396, 2.574, 0.045], [0.558, 0.372, 0.885], [4.521, 8.603, 4.011], [8.895, 2.081, 4.213], [1.799, 2.208, 3.148], [2.587, 5.325, 2.966], [9.313, 6.659, 5.046], [2.454, 1.685, 0.219], [9.632, 4.259, 2.685], [7.406, 7.637, 1.273], [5.304, 5.336, 1.099], [3.731, 5.087, 5.973], [0.436, 6.278, 0.877]]}}, "structure_relaxed_by_dft": {"cubic_cell_side_angstrom": 9.853, "positions_angstrom": {"Al": [[4.546, 1.095, 2.484], [1.029, 4.474, 5.139], [6.208, 5.569, 8.11], [1.529, 8.059, 3.096], [6.662, 0.427, 5.698], [8.964, 9.234, 3.626], [8.115, 2.857, 6.855], [1.718, 8.71, 5.678], [1.372, 6.423, 7.627], [5.568, 3.403, 6.913], [7.281, 0.458, 1.158], [2.635, 9.365, 8.036], [6.259, 5.963, 4.843], [5.92, 9.539, 8.703], [6.76, 3.306, 2.672], [8.892, 0.058, 8.195]], "N": [[1.422, 3.927, 3.205], [7.156, 9.402, 7.325], [1.307, 3.227, 6.465], [8.073, 0.659, 4.546], [8.893, 0.442, 0.18], [7.748, 6.997, 5.555], [0.708, 1.556, 4.355], [1.893, 0.392, 6.595], [0.294, 8.06, 4.541], [2.742, 5.446, 4.692], [5.345, 5.357, 6.413], [1.403, 1.773, 1.54], [5.97, 3.778, 1.077], [1.834, 0.117, 9.594], [8.587, 2.947, 2.787], [1.598, 6.536, 2.15]], "O": [[8.849, 3.313, 5.348], [2.732, 5.15, 7.413], [5.058, 5.778, 9.415], [0.502, 9.284, 2.293], [4.464, 9.226, 2.502], [5.19, 9.681, 4.996], [9.413, 8.3, 7.498], [6.391, 4.496, 3.89], [5.167, 7.154, 4.157], [9.414, 5.451, 3.901], [1.017, 6.286, 9.268], [8.93, 7.231, 0.919], [2.289, 7.796, 7.111], [9.31, 1.503, 7.171], [0.38, 5.871, 6.208], [6.549, 2.092, 6.319], [7.186, 4.059, 7.73], [6.34, 1.279, 9.598], [4.844, 3.112, 8.492], [2.84, 8.493, 4.263], [3.837, 3.357, 6.295], [6.608, 8.735, 0.314], [9.608, 4.825, 1.19], [4.301, 9.511, 8.317], [3.366, 1.946, 3.428], [7.311, 6.856, 8.249], [7.673, 8.804, 2.45], [2.352, 2.786, 8.91], [6.269, 1.505, 2.372], [4.048, 1.775, 0.781], [3.948, 5.243, 2.057], [6.453, 6.42, 1.669]], "Si": [[2.604, 3.447, 7.471], [7.865, 7.819, 7.101], [0.914, 1.621, 6.138], [5.392, 2.591, 0.039], [0.554, 0.367, 0.887], [4.531, 8.6, 4.002], [8.889, 2.081, 4.225], [1.8, 2.202, 3.154], [2.592, 5.337, 2.958], [9.305, 6.655, 5.045], [2.469, 1.639, 0.214], [9.626, 4.259, 2.68], [7.405, 7.657, 1.272], [5.306, 5.351, 1.091], [3.738, 5.099, 5.984], [0.415, 6.284, 0.88]]}}, "run_times": ["a learned potential's quench at 7 K/ps in LAMMPS, 4 melts to a run, 4 runs (400 atoms): 4,564 to 4,688 s each on 4 vCPUs (AMD EPYC).", "a learned potential's quench of 6 small cells in LAMMPS (80 atoms): 306 s on 4 vCPUs (AMD EPYC).", "r²SCAN relaxation, 6 runs (80 atoms): 15 to 77 s each on 16 vCPUs (AMD EPYC, Intel Xeon).", "r²SCAN single point, 6 runs (80 atoms): 5 to 12 s each on 16 vCPUs (AMD EPYC, Intel Xeon).", "HSE06 single point, 6 runs (80 atoms): 11 to 23 s each on 16 vCPUs (AMD EPYC, Intel Xeon)."]}